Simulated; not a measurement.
{"reaction": "GeCl4 + H2O2 → GeCl3OOH + HCl", "what": "Protolysis in the gas: the OOH of H2O2 takes the place of Cl on Ge, and that leaves with its H.", "about": "One reaction of two uncharged molecules in the gas. The first is a precursor for atomic layer or chemical vapour deposition, a fragment of one or the product of its earlier exchanges, and the other a co-reactant, etchant, by-product or radical that it may meet. Such reactions run where doses overlap, and are only analogues of those on a surface. The reaction was listed by rule, so the same pair may react faster in another way, and its molecules may never have been made. Each is taken as a monomer, though some, such as BH3 and many of Al's, dimerise. Formulas show which atoms are joined, and no multiple bonds.", "method": {"program": "PySCF 2.15.1, in Gaussian basis sets with density fitting. Elements beyond Kr have scalar-relativistic core potentials, and lighter ones no relativity.", "search": "The learned potential OrbMol-v2 searched each molecule's shapes, conformers and spins. It sought the path from random guesses with the bonds half made, and by drawing the free molecules together, and followed each saddle down on both sides. Isomers of one complex are taken to interconvert freely.", "structures": "The lowest few forms of each molecule and the lowest path's saddles were relaxed in ωB97X-D3(BJ), in def2-TZVP with def2-SVP on C and H. So were that path's intermediates, and the reactants' complex and the deepest one where the potential binds them by over 34 kJ/mol, in one whole spin. That functional also gave the harmonic vibrations (by finite differences), the dipoles, the Mayer bond orders and the Hirshfeld charges, whose free atoms are spherical, spin-restricted Hartree–Fock ones.", "energies": "Single points on those structures in def2-TZVPD, with no counterpoise correction. ωB97M-V is the main method, and each molecule has the spin that is lowest in it. Open shells are unrestricted, and so is a singlet saddle, pair's complex or molecule with a partly filled d shell, where ωB97X-D3(BJ) finds that lower. Those states were tested for stability only in that functional, from which the others start. The d⁰ molecules of Cr, Ru and Os were tested too, unless a doubt says otherwise, but are taken as open shells only where all four functionals prefer that by 8 kJ/mol or more, since exact exchange favours it. Other singlet molecules are restricted and untested. r²SCAN has no exact exchange, and usually puts barriers too low. Spin–orbit coupling is left out, but for the levels of free O, OH and halogen atoms, which are from separate first-order PBE0 runs in our DFT code.", "CCSD(T)": "On restricted Hartree–Fock orbitals with a frozen core, in def2-TZVPP, plus MP2's change on going to def2-QZVPP. It isn't extrapolated to a complete basis. Transition metals' outer s and p shells, and the d shells of Ga to Br and In to I, are correlated in these valence bases with no counterpoise correction, which overbinds their saddles and complexes (by up to 26 kJ/mol, or 39%, in a few tests in MP2).", "thermal_terms": "Ideal gases at 1 bar, of rigid rotors with unscaled harmonic vibrations, each in one conformer. The entropy of modes under about 100 cm⁻¹ is damped by Grimme's formula. All the methods share these terms.", "rates": "Transition-state theory from the free reactants over each saddle, with Eckart's tunnelling. That is in series with their meeting, as hard spheres 5 Å across, and with the products' parting, by detailed balance with such a meeting (or for a single product, with its falling apart at kT/h). They're forward rates, in the limit of high pressure, with any complex in a steady state. An error of 10 kJ/mol changes one eightfold at 300 °C. The shared entropies' error can be tenfold too, and isn't in the spread."}, "known_errors": ["Against measurements on small molecules, ωB97M-V missed three of our five marks. Its reaction enthalpies are off by 7 kJ/mol on average (8%) in 27 cases with no transition metal, which passed, and by 20 (24%) in 14 with one, which missed. Its 16 rates of abstraction are off threefold on average, which passed. Its 12 other rates are off twentyfold, and their changes between like cases by 106%, which missed. The worst are its only two of transition metals: Ti(NMe2)4 with NH3 is ten million times too slow, for no known reason, and Fe(CO)4 with H2, which changes spin, 20,000 times too fast. Its 20 activation energies are off by 7 kJ/mol (42%), which missed. In that order CCSD(T), which lacks that Ti case, is off by 6%, 16%, elevenfold, eightfold and 21%. Four more cases have no calculated rate. Nearly all the rates are of silanes and germanes, and none is of Mo, W, Ru, Rh or Ir, nor of an exchange between centres, a silylation, an addition to an oxo or a transfer of O.", "In 47 random cases with a rate, most of them small, a separate search from other random starts gave one over ten times higher in 1 (2%), by 300,000 times, and over ten times lower in 2.", "DFT refines only the potential's lowest saddle for a stage, unless that fails. "], "molecules": {"GeCl4": {"spin": "singlet", "reacting_bonds": ["Ge–Cl 2.11 Å, order 1.12"], "charges_e": ["Ge +0.42"], "dipole_D": 0.0, "symmetry_number": 12}, "H2O2": {"spin": "singlet", "reacting_bonds": ["H–O 0.97 Å, order 0.98"], "dipole_D": 1.85, "symmetry_number": 2}, "GeCl3OOH": {"spin": "singlet", "reacting_bonds": ["Ge–O 1.78 Å, order 1.01; summed over that group's 2 donor atoms, 1.10"], "charges_e": ["Ge +0.47"], "dipole_D": 1.45, "symmetry_number": 1}, "HCl": {"spin": "singlet", "reacting_bonds": ["H–Cl 1.28 Å, order 0.99"], "dipole_D": 1.26, "symmetry_number": 1}}, "reaction_enthalpy_at_298_K_kJ_mol": {"ωB97M-V": 28.9, "PW6B95-D3(BJ)": 32.7, "PBE0-D3(BJ)": 35.1, "r²SCAN-D4": 24.4, "CCSD(T)": 25.0, "range": "10.7 kJ/mol, 37% of their mean size", "signs": "agree"}, "of_which_zero_point_kJ_mol": -9.7, "reaction_entropy_at_298_K_J_mol_K": 4.4, "ωB97M-V_reaction_free_energy_at_1_bar_kJ_mol": {"100 °C": 27.4, "200 °C": 27.0, "300 °C": 26.5, "400 °C": 26.0}, "paths": [{"whole_spin": "singlet", "tries": 216, "path": "The lowest found. A lower one may exist.", "stages": [{"saddle_between": "the reactants' complex and the products' complex, by descents in DFT", "imaginary_mode_cm-1": "586i", "enthalpy_over_the_free_reactants_at_298_K_kJ_mol": {"ωB97M-V": 92.5, "PW6B95-D3(BJ)": 94.3, "PBE0-D3(BJ)": 86.1, "r²SCAN-D4": 72.3, "CCSD(T)": 100.1, "range": "27.8 kJ/mol, 31% of their mean size", "signs": "agree"}, "of_which_zero_point_kJ_mol": -7.5, "entropy_at_298_K_J_mol_K": -148.9, "parting": ["Ge–Cl 2.63 Å, order 0.48", "H–O 1.17 Å, order 0.49"], "forming": ["Ge–O 1.92 Å, order 0.66; summed over that group's 2 donor atoms, 0.73", "H–Cl 1.58 Å, order 0.48"], "charge_on_the_first_reactants_atoms_e": -0.12, "structure_Å": "Cl 0.00 0.00 0.00; Ge -0.49 1.63 -2.01; Cl -1.26 3.34 -3.07; Cl 1.58 1.89 -2.21; Cl -1.44 0.03 -2.98; O -2.68 2.38 -0.46; H -2.74 3.30 -0.80; O -1.27 2.23 -0.36; H -0.97 1.24 0.19"}]}], "rates": {"°C": [100, 200, 300, 400], "log10_rate_constant_cm3_per_molecule_and_s": {"ωB97M-V": [-27.1, -24.2, -22.3, -21.0], "PW6B95-D3(BJ)": [-27.3, -24.4, -22.5, -21.1], "PBE0-D3(BJ)": [-26.2, -23.5, -21.8, -20.5], "r²SCAN-D4": [-24.3, -22.0, -20.5, -19.4], "CCSD(T)": [-28.1, -25.1, -23.0, -21.6], "range": [3.8, 3.1, 2.5, 2.2]}, "ωB97M-V_log10_chance_per_collision": [-17.7, -14.9, -13.0, -11.7], "ωB97M-V_limited_at_300_°C_by": "a saddle", "ωB97M-V_tunnelling_factor_at_the_highest_saddle": [1.3, 1.2, 1.1, 1.1]}, "run_times": ["search over shapes, conformers and spins, with the learned potential OrbMol-v2, 4 runs (2 to 7 atoms): 10 to 19 s each on 4 vCPUs (AMD EPYC, Intel Xeon).", "ωB97X-D3(BJ) relaxations and vibrations, and single points in four functionals, in PySCF, 2 runs (5 to 7 atoms): 176 to 221 s each on 8 vCPUs (AMD EPYC).", "ωB97X-D3(BJ) relaxations and vibrations, and single points in four functionals, in PySCF, 2 runs (2 to 4 atoms): 8 to 23 s each on 4 vCPUs (AMD EPYC).", "search for a reaction's path, with the learned potential OrbMol-v2, 2 runs (9 atoms): 201 to 356 s each on 16 vCPUs (AMD EPYC).", "ωB97X-D3(BJ) saddle search and vibrations, and single points in four functionals, in PySCF (9 atoms): 1,201 s on 8 vCPUs (AMD EPYC).", "CCSD(T) in a triple-zeta basis, and MP2 in that and a quadruple-zeta one, in PySCF, 2 runs (7 to 9 atoms): 395 to 1,361 s each on 16 vCPUs (AMD EPYC, Intel Xeon).", "CCSD(T) in a triple-zeta basis, and MP2 in that and a quadruple-zeta one, in PySCF (5 atoms): 247 s on 8 vCPUs (AMD EPYC).", "CCSD(T) in a triple-zeta basis, and MP2 in that and a quadruple-zeta one, in PySCF, 2 runs (2 to 4 atoms): 4 to 10 s each on 4 vCPUs (AMD EPYC)."]}